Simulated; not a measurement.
{"material": "Immm RbO(011) on Pnma LaScO₃(111)", "family": "junctions of semiconductors and insulators", "design": {"substrate": "LaScO3", "film": "RbO", "fit": 1}, "method": "One abrupt interface between two stoichiometric slabs in vacuum, at 0 K, with the film strained to the substrate. Indices are on the axes of each space group's standard setting. Each crystal was relaxed beforehand in r²SCAN+rVV10 in VASP. The learned potential PET-MAD ranked its faces and endings, and with D3 chose the arrangement, and but for magnetic metals and some other magnets set the film's thinning and inner displacements and each slab's far face, which DFT holds as they are. r²SCAN+rVV10 in our DFT code (PAW, 480 eV, dipole correction) relaxed up to 6 Å on each side of the interface, and the same atoms of each slab alone, for up to three pairs of endings. The values are those of the pair with the highest work of separation less the cost of its two cuts, which is the potential's less what the bare slabs gain in DFT. Band edges are those of the unstrained bulk crystals in HSE06, plus any spin–orbit shift from r²SCAN in VASP, lined up by the atoms' potentials in each slab's middle, and followed to the interface along any field there.", "check_against_measurements": {"summary": "The valence offsets were compared with published measurements on 103 pairs, whatever face was measured, and the conduction offsets on 40, many of them derived from measured gaps. They were 0.91 and 0.93 eV off (root mean square). Half of the valence offsets were within 0.38 eV, but 19 missed by over 1 eV, and the worst by 3.9 eV. Sorted afterwards, those with a face that is said to be made neutral by a partly filled plane, or with a warning of a field, did no better than predicting no change, and those with a gap of over 6 eV were about 1.2 eV off. The work and the dipole are unchecked. About a fifth of the library was added after this comparison: most of its magnets, ordered alloys and semimetals, every crystal of over 24 atoms, and those with Pr, Nd or a noble gas.", "properties": {"valence offset": {"bar": "missed, with a mean error in a change of 0.92 eV, against a bar of 0.35 and 1.76 for predicting no change", "least_change_taken_as_resolved": "0.95 eV"}, "conduction offset": {"bar": "missed, with a mean error in a change of 0.70 eV, against a bar of 0.35 and 1.42 for predicting no change", "least_change_taken_as_resolved": "0.95 eV"}}}, "known_limit": "Our DFT code often warns that a k-mesh, which is shifted off Γ, lacks the crystal's symmetry. For 107 bulk crystals with that warning, the HSE06 gaps were within 0.1 eV of VASP's. Its effect on the slabs is untested.", "warnings": ["Nothing tests how far the two crystals would react in time, or whether this interface could be grown. Other faces, endings or oxygen contents can give very different values."], "caution": "Some of these results are doubtful; see the notes after them.", "substrate": {"formula": "LaScO3", "space_group": "Pnma", "lattice_lengths_A": [5.786, 8.083, 5.672], "face": "(111)", "cells_in_the_ending": 1, "outer_planes_before_relaxing": "La, O at 0.4 Å, Sc₂O₂ at 0.9 Å, O₂ at 1.2 Å (the cut goes through a plane of La₂O, and leaves it partly filled, with La)", "on_the_relaxed_bare_face": "each element's outermost atom lies at a depth of 0.0 Å for La, 0.2 Å for O and 0.7 Å for Sc", "hse06_gap_eV": 5.84, "r2scan_rvv10_gap_without_spin_orbit_coupling_eV": 4.51, "spin_orbit_coupling_included": true, "bare_ionisation_energy_eV": 5.6, "bare_electron_affinity_eV": -0.24}, "film": {"formula": "RbO", "space_group": "Immm", "lattice_lengths_A": [4.14, 5.951, 7.025], "face": "(011)", "cells_in_the_ending": 1, "outer_planes_before_relaxing": "Rb, O at 0.5 Å, O at 1.7 Å, Rb at 2.2 Å", "on_the_relaxed_bare_face": "each element's outermost atom lies at a depth of 0.0 Å for Rb and 0.6 Å for O", "note": "The lattice lengths are the unstrained crystal's, and the bare levels the strained film's.", "hse06_gap_eV": 3.5, "r2scan_rvv10_gap_without_spin_orbit_coupling_eV": 2.21, "spin_orbit_coupling_included": true, "bare_ionisation_energy_eV": 2.52, "bare_electron_affinity_eV": -0.98}, "fit": "4 cells of RbO(011) on 1 of LaScO₃(111), with [100] along [10-1], in 73.3 Å² and 164 atoms; the film is strained by −1.5% and −2.4% in the plane and +1.8% along its normal", "values": {"valence_offset_eV": 2.1, "conduction_offset_eV": -0.24, "work_of_separation_J_per_m2": 0.58, "shortest_distance_across_A": 2.35, "interface_dipole_eV": -0.99, "alignment": "straddling (type I), with the lower conduction edge in RbO and the higher valence edge in RbO"}, "standard_errors": {"valence_offset_eV": 0.04, "conduction_offset_eV": 0.04, "shortest_distance_across_A": 0.01}, "definitions": {"valence_offset_eV": "The film's valence edge less the substrate's.", "conduction_offset_eV": "The film's conduction edge less the substrate's.", "work_of_separation_J_per_m2": "The energy to part the interface into two relaxed slabs, with the film still strained.", "shortest_distance_across_A": "The shortest distance between an atom of the substrate and one of the film.", "interface_dipole_eV": "How far joining raises the film's levels against the substrate's, from where a common vacuum level puts them.", "standard_errors": "Rough allowances for tied endings, a field in a slab, charge in r²SCAN's bands or a semimetal's gap on the k-mesh. They aren't statistical, and leave out the method's own error."}, "search": ["the learned potential PET-MAD, with D3's dispersion, relaxed 32 placings of 2 pairs of endings, and has a work of separation of 0.69 J/m² for this one", "LaScO₃ ends, before relaxing and in one cell of its face, in La, O at 0.4 Å, Sc₂O₂ at 0.9 Å, O₂ at 1.2 Å (the cut goes through a plane of La₂O, and leaves it partly filled, with La)", "RbO ends, before relaxing and in one cell of its face, in Rb, O at 0.5 Å, O at 1.7 Å, Rb at 2.2 Å"], "other_endings": ["in the same DFT with LaScO₃ ending in LaO₂, Sc₂O at 0.6 Å, O₂ at 1.0 Å, La₂O at 1.4 Å (the cut goes through a plane of La₂O₂, and leaves it partly filled, with LaO₂), which ranks 0.00 J/m² behind: valence offset +2.18 eV, conduction offset −0.16 eV, dipole −0.99 eV and work of separation 0.58 J/m², with a bare ionisation energy of 5.69 eV for LaScO₃ and O–La nearest across (its joined cell's furthest atom, of O, moved 0.69 Å)", "another pair of endings ties with the first, in this ranking or in the potential's alone, so its values could have come first"], "bonding": "shortest distance across 2.35 Å (O–La, the film's atom first); contacts within 1.17 times their covalent radii and 0.7 Å of both atoms' shortest: O–La 1.4 per nm² at 2.35 Å, Rb–O 6.8 per nm² at 2.82–3.20 Å, Rb–Sc 2.7 per nm² at 3.67–3.80 Å", "structure": {"cell_A": [[8.103, 0.0, 0.0], [3.971, 9.041, 0.0], [0.0, 0.0, 50.4]], "symbols": "La O O O Sc Sc O O O La La O O O Sc Sc O O O La La O O O Sc Sc O O O La La O O O Sc Sc O O O La La O O O Sc Sc O O O La La O O O Sc Sc O O O La La O O O Sc Sc O O O La La O O O Sc Sc O O O La La O O O Sc Sc O O O La La O O O Sc Sc O O O La Rb O O Rb Rb O O Rb Rb O O Rb Rb O O Rb Rb O O Rb Rb O O Rb Rb O O Rb Rb O O Rb Rb O O Rb Rb O O Rb Rb O O Rb Rb O O Rb Rb O O Rb Rb O O Rb Rb O O Rb Rb O O Rb", "substrate_atoms": 100, "positions_from_the_learned_potential_A": [[6.02, 2.85, 7.27], [5.69, 8.61, 7.41], [3.31, 7.05, 7.59], [4.35, 4.23, 7.7], [11.84, 9.01, 7.85], [3.58, 0.12, 7.96], [7.34, 4.81, 7.9], [7.89, 2.0, 8.25], [5.61, 0.42, 7.63], [5.47, 6.3, 8.36], [9.57, 6.28, 8.56], [3.36, 1.61, 9.15], [7.59, 7.66, 9.24], [9.83, 4.22, 9.6], [3.7, 3.62, 9.54], [7.87, 3.61, 9.56], [5.79, 3.09, 9.77], [3.89, 8.67, 9.82], [4.27, 5.56, 10.27], [5.99, 0.92, 10.6], [1.82, 0.84, 10.76], [9.81, 6.99, 10.84], [7.54, 5.2, 10.96], [8.19, 2.35, 11.21], [7.8, 7.23, 11.36], [3.71, 7.24, 11.37], [3.43, 3.12, 11.6], [4.08, 0.24, 11.81], [5.77, 7.54, 11.84], [9.74, 4.64, 12.1], [5.58, 4.58, 12.13], [11.3, 8.94, 12.52], [3.4, 5.97, 12.99], [5.83, 2.38, 13.04], [7.86, 1.83, 13.18], [3.81, 1.83, 13.18], [1.79, 1.28, 13.32], [8.19, 6.73, 13.37], [8.39, 3.76, 13.84], [6.02, 8.1, 14.21], [9.98, 8.06, 14.28], [5.83, 5.23, 14.47], [3.55, 3.4, 14.56], [4.22, 0.54, 14.8], [3.81, 5.44, 14.99], [7.86, 5.44, 14.99], [7.53, 1.31, 15.18], [4.07, 7.49, 15.42], [9.89, 5.66, 15.52], [5.74, 2.83, 15.7], [1.6, 2.79, 15.78], [7.33, 7.13, 16.14], [7.53, 4.15, 16.61], [1.86, 0.57, 16.66], [3.89, 0.02, 16.8], [7.94, 0.02, 16.8], [9.89, 8.51, 16.94], [4.22, 4.92, 16.99], [4.42, 1.94, 17.47], [10.15, 6.28, 17.83], [6.01, 6.24, 17.91], [1.86, 3.41, 18.09], [7.68, 1.58, 18.19], [4.22, 7.77, 18.42], [7.94, 3.63, 18.61], [3.89, 3.63, 18.61], [7.53, 8.53, 18.8], [8.2, 5.68, 19.04], [5.92, 3.84, 19.14], [1.79, 1.02, 19.35], [5.72, 1.0, 19.41], [3.36, 5.33, 19.74], [3.66, 2.31, 20.18], [9.98, 7.78, 20.3], [3.92, 7.25, 20.42], [7.95, 7.26, 20.38], [5.93, 6.69, 20.6], [8.2, 3.14, 20.58], [0.46, 0.11, 21.09], [6.24, 4.44, 21.45], [1.95, 4.41, 21.4], [5.97, 1.58, 21.85], [7.73, 8.84, 21.69], [8.34, 5.98, 22.04], [3.9, 1.83, 22.27], [7.99, 1.81, 22.22], [3.57, 6.75, 22.51], [4.22, 3.9, 22.6], [1.91, 2.25, 22.31], [9.88, 8.31, 22.91], [5.92, 8.23, 23.03], [7.79, 3.54, 23.42], [8.29, 0.56, 23.89], [5.96, 5.94, 24.01], [8.1, 5.56, 23.98], [3.98, 5.38, 23.83], [10.18, 4.8, 24.34], [3.37, 1.07, 24.12], [8.66, 7.38, 24.48], [1.63, 2.41, 24.74], [5.77, 5.02, 43.13], [5.74, 7.76, 42.52], [3.75, 4.26, 41.4], [3.72, 6.98, 40.81], [3.75, 4.3, 38.49], [3.71, 7.06, 37.93], [5.77, 3.47, 36.75], [5.74, 6.24, 36.19], [5.78, 3.56, 33.87], [5.74, 6.32, 33.31], [5.74, 7.25, 32.12], [3.74, 5.46, 31.56], [5.77, 7.41, 29.22], [3.83, 5.5, 28.72], [3.81, 6.5, 27.6], [5.85, 4.72, 26.92], [3.78, 0.5, 43.13], [3.75, 3.24, 42.52], [5.74, 8.78, 41.4], [1.73, 2.46, 40.81], [5.73, 8.82, 38.49], [1.72, 2.54, 37.93], [7.76, 7.99, 36.75], [3.75, 1.72, 36.19], [7.76, 8.08, 33.87], [3.75, 1.8, 33.31], [3.76, 2.73, 32.12], [1.73, 0.98, 31.58], [3.75, 2.71, 29.09], [1.71, 1.04, 28.23], [1.66, 1.93, 27.03], [3.96, 0.02, 26.66], [9.82, 5.02, 43.13], [9.79, 7.76, 42.52], [7.8, 4.26, 41.4], [7.77, 6.98, 40.81], [7.8, 4.3, 38.49], [7.76, 7.06, 37.93], [1.72, 3.47, 36.75], [9.79, 6.24, 36.19], [1.73, 3.56, 33.87], [9.79, 6.32, 33.31], [9.79, 7.25, 32.12], [7.76, 5.46, 31.58], [9.83, 7.33, 29.34], [7.75, 5.49, 28.82], [7.78, 6.49, 27.7], [9.83, 4.98, 27.11], [7.84, 0.5, 43.13], [7.8, 3.24, 42.52], [9.79, 8.78, 41.4], [5.78, 2.46, 40.81], [9.78, 8.82, 38.49], [5.77, 2.54, 37.93], [3.71, 7.99, 36.75], [7.81, 1.72, 36.19], [3.71, 8.08, 33.87], [7.81, 1.8, 33.31], [7.81, 2.73, 32.12], [5.78, 0.97, 31.58], [7.84, 2.73, 29.17], [5.81, 0.95, 28.72], [5.82, 1.95, 27.6], [7.61, 0.03, 26.73]], "relaxed_positions_A": [[6.02, 2.85, 7.27], [5.69, 8.61, 7.41], [3.31, 7.05, 7.59], [4.35, 4.23, 7.7], [11.84, 9.01, 7.85], [3.58, 0.12, 7.96], [7.34, 4.81, 7.9], [7.89, 2.0, 8.25], [5.61, 0.42, 7.63], [5.47, 6.3, 8.36], [9.57, 6.28, 8.56], [3.36, 1.61, 9.15], [7.59, 7.66, 9.24], [9.83, 4.22, 9.6], [3.7, 3.62, 9.54], [7.87, 3.61, 9.56], [5.79, 3.09, 9.77], [3.89, 8.67, 9.82], [4.27, 5.56, 10.27], [5.99, 0.92, 10.6], [1.82, 0.84, 10.76], [9.81, 6.99, 10.84], [7.54, 5.2, 10.96], [8.19, 2.35, 11.21], [7.8, 7.23, 11.36], [3.71, 7.24, 11.37], [3.43, 3.12, 11.6], [4.08, 0.24, 11.81], [5.77, 7.54, 11.84], [9.74, 4.64, 12.1], [5.58, 4.58, 12.13], [11.3, 8.94, 12.52], [3.4, 5.97, 12.99], [5.83, 2.38, 13.04], [7.86, 1.83, 13.18], [3.81, 1.83, 13.18], [1.79, 1.28, 13.32], [8.19, 6.73, 13.37], [8.39, 3.76, 13.84], [6.02, 8.1, 14.21], [9.98, 8.06, 14.28], [5.83, 5.23, 14.47], [3.55, 3.4, 14.56], [4.22, 0.54, 14.8], [3.81, 5.44, 14.99], [7.86, 5.44, 14.99], [7.53, 1.31, 15.18], [4.07, 7.49, 15.42], [9.89, 5.66, 15.52], [5.74, 2.83, 15.7], [1.6, 2.79, 15.78], [7.33, 7.13, 16.14], [7.53, 4.15, 16.61], [1.86, 0.57, 16.66], [3.89, 0.02, 16.8], [7.94, 0.02, 16.8], [9.89, 8.51, 16.94], [4.22, 4.92, 16.99], [4.42, 1.94, 17.47], [10.15, 6.28, 17.83], [6.01, 6.24, 17.91], [1.86, 3.41, 18.09], [7.68, 1.58, 18.19], [4.22, 7.77, 18.42], [7.94, 3.63, 18.61], [3.89, 3.63, 18.61], [7.53, 8.53, 18.8], [8.2, 5.68, 19.04], [5.92, 3.84, 19.14], [1.78, 1.02, 19.37], [5.72, 1.0, 19.42], [3.38, 5.33, 19.75], [3.64, 2.33, 20.19], [9.97, 7.78, 20.3], [3.92, 7.25, 20.43], [7.95, 7.26, 20.39], [5.93, 6.69, 20.62], [8.19, 3.12, 20.58], [0.42, 0.11, 21.09], [6.23, 4.43, 21.47], [1.96, 4.41, 21.41], [5.96, 1.59, 21.86], [7.72, 8.86, 21.68], [8.34, 5.98, 22.04], [3.9, 1.84, 22.29], [7.99, 1.8, 22.23], [3.54, 6.73, 22.51], [4.2, 3.9, 22.62], [1.9, 2.24, 22.31], [9.87, 8.31, 22.91], [5.96, 8.21, 23.08], [7.79, 3.54, 23.42], [8.29, 0.55, 23.9], [5.95, 5.9, 23.96], [8.1, 5.55, 23.98], [3.97, 5.38, 23.85], [10.15, 4.83, 24.35], [3.37, 1.1, 24.13], [8.52, 7.43, 24.41], [1.61, 2.41, 24.75], [5.77, 5.0, 43.12], [5.74, 7.75, 42.5], [3.75, 4.25, 41.38], [3.72, 6.97, 40.79], [3.75, 4.29, 38.47], [3.71, 7.04, 37.91], [5.78, 3.46, 36.73], [5.74, 6.22, 36.17], [5.78, 3.54, 33.85], [5.74, 6.3, 33.29], [5.74, 7.24, 32.1], [3.74, 5.44, 31.53], [5.78, 7.41, 29.2], [3.84, 5.52, 28.68], [3.81, 6.52, 27.56], [5.85, 4.7, 26.93], [3.79, 0.48, 43.12], [3.75, 3.23, 42.5], [5.74, 8.77, 41.38], [1.73, 2.45, 40.79], [5.73, 8.81, 38.47], [1.72, 2.52, 37.91], [7.76, 7.98, 36.73], [3.76, 1.7, 36.17], [7.77, 8.06, 33.85], [3.76, 1.78, 33.29], [3.76, 2.72, 32.1], [1.73, 0.95, 31.56], [3.73, 2.72, 29.12], [1.69, 1.03, 28.24], [1.65, 1.91, 27.05], [3.95, 0.03, 26.68], [9.82, 5.0, 43.12], [9.79, 7.75, 42.5], [7.81, 4.25, 41.38], [7.77, 6.97, 40.79], [7.8, 4.29, 38.47], [7.76, 7.04, 37.91], [1.73, 3.46, 36.73], [9.79, 6.22, 36.17], [1.73, 3.54, 33.85], [9.79, 6.3, 33.29], [9.8, 7.24, 32.1], [7.76, 5.44, 31.56], [9.83, 7.35, 29.32], [7.76, 5.5, 28.8], [7.78, 6.48, 27.67], [9.84, 4.94, 27.15], [7.84, 0.48, 43.12], [7.8, 3.23, 42.5], [9.79, 8.77, 41.38], [5.78, 2.45, 40.79], [9.78, 8.81, 38.47], [5.78, 2.52, 37.91], [3.71, 7.98, 36.73], [7.81, 1.7, 36.17], [3.71, 8.06, 33.85], [7.81, 1.78, 33.29], [7.81, 2.72, 32.1], [5.78, 0.95, 31.57], [7.82, 2.74, 29.19], [5.79, 0.96, 28.7], [5.8, 1.99, 27.62], [7.59, 0.05, 26.73]], "largest_force_eV_per_A": 0.022}, "notes_on_the_results": {"warnings": ["LaScO₃'s bare levels, and so the dipole, are those of its partly filled plane, and may be far from a real surface's. So may the line-up, where the crystals hardly bond."]}, "run_times": ["structure search with the learned potential PET-MAD and D3 (164 atoms): 437 s on 16 vCPUs (AMD EPYC).", "r²SCAN+rVV10 potentials and edges of a bulk crystal in our DFT code, 2 runs (4 to 20 atoms): 5 to 11 s each on 16 vCPUs (AMD EPYC).", "HSE06 band edges of a bulk crystal in our DFT code (20 atoms): 10 s on 60 vCPUs (AMD EPYC).", "HSE06 band edges of a bulk crystal in our DFT code (4 atoms): 6 s on 16 vCPUs (AMD EPYC).", "r²SCAN+rVV10 relaxation of a slab in our DFT code, 5 runs (64 to 164 atoms): 60 to 314 s each on 16 vCPUs (AMD EPYC, Intel Xeon).", "r²SCAN+rVV10 single point of a slab in our DFT code, 5 runs (64 to 164 atoms): 48 to 415 s each on 16 vCPUs (Intel Xeon)."]}